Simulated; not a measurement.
{"property": "ideal shear strength", "host": "GaN", "host_structure": "wurtzite", "load": "shear on (1 0 -1 0) along [-1 2 -1 0]", "guest": "In on 1 of 4 Ga sites", "cell": "Ga3InN4", "series": ["The ideal strength of wurtzite GaN in shear on (1 0 -1 0) along [-1 2 -1 0], with a guest on 1 of 4 Ga sites", "The ideal strength of wurtzite GaN in shear on (1 0 -1 0) along [-1 2 -1 0], by its share of In on Ga sites"], "definition": "The crystal's (1 0 -1 0) planes, whose normal is z, are sheared evenly towards [-1 2 -1 0], which is x, with its atoms and the other five stresses relaxed. The guests form an ordered, neutral superlattice in which they fill whole (0 0 0 1) planes, whether or not so much would dissolve. Its planes of guests can set the peak, so a random solution's strength may be quite different. The ideal strength is the first peak of the true stress against the engineering strain, along a path that keeps the cell's periodicity and the symmetry that the load leaves. It is an upper bound for a crystal with no defects, and real ones usually fail far below it.", "method": "r²SCAN, PBEsol and RPBE each relaxed the crystal and followed its own path, in VASP 6.6.1 (a patched build), in a cell of 8 atoms with 1,125 k-points and Gaussian smearing of 0.1 eV. All values are from plane waves to 600 eV and the PAW datasets Ga_h, In_d_GW and N_GW_new. Stresses were corrected for the basis's Pulay stress. An optimiser of ours relaxed whatever the load's symmetry leaves free, until what was left should change the stress by about 1% or 0.02 GPa, though a point, even the peak, can be some 6% high where the crystal is about to give way. The highest point was then nudged, within that symmetry, and relaxed again more tightly. A fall of under 2% or 0.1 GPa isn't counted as a peak. The peak is the highest calculated point, so its strain can be off by half a step, and its stress can be about 2% low. HSE06 is a single point at r²SCAN's peak, on 36 k-points. Its stress is the slope of its energy along that path, with r²SCAN's change to the finer mesh added, so it only estimates its own peak. The runs had no spin. With no load, the cell was also relaxed from a shake, which found nothing over 0.015 eV lower. It was then relaxed with each unlike bond of the guest pulled open by 1 Å, which found nothing over 0.01 eV lower. The pure host's path, on its own usual k-mesh, was tested near its highest stress, and further back if it was unstable there. The test took the phonons by finite displacements (Phonopy), at the 8 wavevectors of a supercell of 32 atoms with 64 k-points, and long waves in every direction from the elastic constants under that stress. It misses instabilities at other wavevectors, and any that has healed by that strain. Wavevectors are in the conventional cell's reciprocal vectors. Gaps are those on the k-mesh. There is no spin–orbit coupling, zero-point motion or temperature.", "known_errors": "Values of this sort haven't been checked against measurements. In a sample of cases, a finer k-mesh with less smearing moved most peaks by under 1%, but several metals' by up to 7%. Where a curve pauses, the mesh can also decide whether that pause counts as the first peak, and so change the value severalfold. Single points in a second code, our DFT code, on the same structures gave most peak stresses within 2%, and all over 1 GPa within 6%. Where PBEsol's peak was estimated in the same way as HSE06's, as a test, it missed that functional's own by 1% at the median, but by over 10% in a few cases. ", "peak_stress_GPa": {"r2SCAN": 15.8, "PBEsol": 14.9, "RPBE": 14.5, "HSE06": 16.4}, "agreement": "The methods span 1.9 GPa, or 12% of their mean size.", "strain_at_the_peak_percent": {"r2SCAN": 28.0, "PBEsol": 26.4, "RPBE": 28.0}, "how_the_path_ends": {"r2SCAN, PBEsol and RPBE": "The stress passes through a smooth peak."}, "earlier_instability": "Whether a distortion that the path forbids sets in earlier wasn't tested. In r²SCAN, in the pure host, no tested phonon or long wave is clearly unstable at a strain of 24.5%, where the stress is 98% of its highest.", "pure_host_peak_stress_on_the_same_k_points_GPa": {"r2SCAN": 20.7, "PBEsol": 19.2, "RPBE": 18.6}, "change_from_the_pure_host_percent": {"r2SCAN": -23.4, "PBEsol": -22.1, "RPBE": -21.8}, "agreement_on_the_change": "The methods agree on the sign. They span 1.6 percentage points, or 7% of their mean size.", "unstrained_crystal": {"space_group": "P3m1 (156)", "conventional_cell_to_which_the_indices_refer_as_a_mean_over_the_supercell": {"r2SCAN": {"a_ang": 3.27, "c_ang": 5.364, "gamma": 120.0}, "PBEsol": {"a_ang": 3.266, "c_ang": 5.359, "gamma": 120.0}, "RPBE": {"a_ang": 3.332, "c_ang": 5.457, "gamma": 120.0}}, "volume_that_the_guest_adds_good_to_about_1_r2SCAN_ang3": 8.0, "structure_r2SCAN": {"cell_ang": [[-1.635, 0.0, 2.832], [3.27, 0.0, 0.0], [0.0, 10.729, 0.0]], "atoms_ang": ["Ga 0.000 2.807 1.888", "N 1.635 2.190 0.944", "N 0.000 4.758 1.888", "Ga 1.635 5.375 0.944", "Ga 0.000 7.941 1.888", "N 1.635 7.325 0.944", "N 0.000 9.867 1.888", "In 1.635 0.013 0.944"]}}, "path_r2SCAN": {"columns": ["strain_percent", "stress_GPa", "energy_meV_per_atom", "volume_change_percent", "strain_along_z_percent", "the_Ga–N_bond_that_stretches_most_ang", "gap_eV"], "rows": ["0.0 | 0.0 | 0.0 | 0.0 | 0.0 | 1.987 | 1.06", "1.4 | 1.3 | 0.7 | 0.0 | 0.0 | 1.991 | 1.03", "3.5 | 3.23 | 4.4 | 0.0 | 0.1 | 1.997 | 0.97", "7.0 | 6.31 | 17.3 | -0.1 | 0.4 | 2.008 | 0.88", "10.5 | 9.12 | 38.5 | -0.3 | 0.8 | 2.02 | 0.81", "14.0 | 11.5 | 66.8 | -0.5 | 1.4 | 2.031 | 0.75", "17.5 | 13.5 | 101.1 | -0.8 | 2.0 | 2.043 | 0.72", "21.0 | 15.0 | 140.3 | -1.2 | 2.7 | 2.057 | 0.72", "24.5 | 15.8 | 182.4 | -1.8 | 3.3 | 2.069 | 0.75", "28.0 | 15.8 | 226.0 | -2.6 | 3.9 | 2.078 | 0.8", "29.8 | 15.6 | 247.5 | -3.1 | 4.2 | 2.084 | 0.83", "31.5 | 15.1 | 268.5 | -3.6 | 4.4 | 2.087 | 0.86"]}, "path_PBEsol_strain_percent_and_stress_GPa": "0.0 0.0; 1.4 1.23; 3.5 3.06; 7.0 5.97; 10.5 8.63; 14.0 10.9; 17.5 12.8; 21.0 14.1; 24.5 14.9; 26.4 14.9; 28.0 14.9; 29.8 14.6; 31.5 14.1", "path_RPBE_strain_percent_and_stress_GPa": "0.0 0.0; 1.4 1.16; 3.5 2.89; 7.0 5.65; 10.5 8.17; 14.0 10.4; 17.5 12.1; 21.0 13.5; 24.5 14.3; 28.0 14.5; 31.5 14.1", "at_the_highest_stress_r2SCAN": {"space_group": "P1 (1)", "stresses_xx_yy_zz_yz_xz_xy_GPa_tension_positive": [0.0, 0.01, 0.01, 0.01, 15.8, 0.01], "bonds_in_the_cell_with_their_lengths_unstrained_and_here_ang": ["1 Ga–N: 1.99 to 2.08", "2 Ga–N: 1.99 to 2.07", "1 In–N: 2.08 to 2.16", "2 Ga–N: 1.99 to 2.06", "1 Ga–N: 1.99 to 2.05", "2 In–N: 2.08 to 2.09", "1 In–N: 2.18 to 2.17", "2 Ga–N: 1.95 to 1.94", "1 Ga–N: 1.93 to 1.92", "3 Ga–N: 1.99 to 1.93"], "structure": {"cell_ang": [[-0.765, -0.004, 2.943], [3.116, 0.0, 0.0], [0.028, 10.549, 0.0]], "atoms_ang": ["Ga 0.510 2.748 1.981", "N 1.971 2.146 0.877", "N 0.389 4.681 2.073", "Ga 1.858 5.281 0.966", "Ga 0.508 7.811 1.985", "N 1.975 7.214 0.880", "N 0.363 9.725 2.104", "In 1.936 -0.022 0.905"]}}, "gaps_there_on_HSE06's_mesh_eV": {"HSE06": 1.55, "r2SCAN": 0.8}, "run_times": ["r²SCAN relaxation of the crystal, in VASP, 4 runs (4 to 8 atoms): 75 to 6,376 s each on 16 vCPUs (AMD EPYC).", "r²SCAN relaxations of the crystal with its guest, in VASP, 2 runs (8 atoms): 1,736 to 2,020 s each on 16 vCPUs (AMD EPYC).", "r²SCAN relaxations along the path, in VASP, 16 runs (4 to 8 atoms): 827 to 2,863 s each on 16 vCPUs (AMD EPYC, Intel Xeon).", "r²SCAN phonons and stiffness of the unstrained crystal, in VASP (32 atoms): 2,977 s on 32 vCPUs (AMD EPYC).", "r²SCAN phonons and stiffness of the strained crystal, in VASP (32 atoms): 3,511 s on 32 vCPUs (Intel Xeon).", "HSE06 single point at the peak, in VASP (8 atoms): 2,049 s on 32 vCPUs (AMD EPYC).", "r²SCAN single point at the peak, in VASP (8 atoms): 73 s on 16 vCPUs (AMD EPYC).", "PBEsol relaxation of the crystal, in VASP, 2 runs (4 to 8 atoms): 52 to 229 s each on 16 vCPUs (AMD EPYC, Intel Xeon).", "PBEsol relaxations along the path, in VASP, 5 runs (4 to 8 atoms): 981 to 1,646 s each on 16 vCPUs (AMD EPYC).", "RPBE relaxation of the crystal, in VASP, 2 runs (4 to 8 atoms): 61 to 297 s each on 16 vCPUs (AMD EPYC).", "RPBE relaxations along the path, in VASP, 5 runs (4 to 8 atoms): 831 to 2,075 s each on 16 vCPUs (AMD EPYC)."]}